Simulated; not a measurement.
{"material": "Fm-3m MgO(100) on I-42d CdSiAs₂(101)", "family": "junctions of semiconductors and insulators", "design": {"substrate": "CdSiAs2", "film": "MgO", "fit": 1}, "method": "One abrupt interface between two stoichiometric slabs in vacuum, at 0 K, with the film strained to the substrate. Indices are on the axes of each space group's standard setting. Each crystal was relaxed beforehand in r²SCAN+rVV10 in VASP. The learned potential PET-MAD ranked its faces and endings, and with D3 chose the arrangement, and but for magnetic metals and some other magnets set the film's thinning and inner displacements and each slab's far face, which DFT holds as they are. r²SCAN+rVV10 in our DFT code (PAW, 480 eV, dipole correction) relaxed up to 6 Å on each side of the interface, and the same atoms of each slab alone, for up to three pairs of endings. The values are those of the pair with the highest work of separation less the cost of its two cuts, which is the potential's less what the bare slabs gain in DFT. Band edges are those of the unstrained bulk crystals in HSE06, plus any spin–orbit shift from r²SCAN in VASP, lined up by the atoms' potentials in each slab's middle, and followed to the interface along any field there.", "check_against_measurements": {"summary": "The valence offsets were compared with published measurements on 103 pairs, whatever face was measured, and the conduction offsets on 40, many of them derived from measured gaps. They were 0.91 and 0.93 eV off (root mean square). Half of the valence offsets were within 0.38 eV, but 19 missed by over 1 eV, and the worst by 3.9 eV. Sorted afterwards, those with a face that is said to be made neutral by a partly filled plane, or with a warning of a field, did no better than predicting no change, and those with a gap of over 6 eV were about 1.2 eV off. The work and the dipole are unchecked. About a fifth of the library was added after this comparison: most of its magnets, ordered alloys and semimetals, every crystal of over 24 atoms, and those with Pr, Nd or a noble gas.", "properties": {"valence offset": {"bar": "missed, with a mean error in a change of 0.92 eV, against a bar of 0.35 and 1.76 for predicting no change", "least_change_taken_as_resolved": "0.95 eV"}, "conduction offset": {"bar": "missed, with a mean error in a change of 0.70 eV, against a bar of 0.35 and 1.42 for predicting no change", "least_change_taken_as_resolved": "0.95 eV"}}}, "known_limit": "Our DFT code often warns that a k-mesh, which is shifted off Γ, lacks the crystal's symmetry. For 107 bulk crystals with that warning, the HSE06 gaps were within 0.1 eV of VASP's. Its effect on the slabs is untested.", "warnings": ["Nothing tests how far the two crystals would react in time, or whether this interface could be grown. Other faces, endings or oxygen contents can give very different values."], "caution": "Some of these results are doubtful; see the notes after them.", "substrate": {"formula": "CdSiAs2", "space_group": "I-42d", "lattice_lengths_A": [5.9, 5.9, 10.918], "face": "(101)", "cells_in_the_ending": 2, "outer_planes_before_relaxing": "Cd, As at 0.6 Å, Cd at 1.3 Å, As₂ at 2.2 Å", "on_the_relaxed_bare_face": "each element's outermost atom lies at a depth of 0.0 Å for As, 0.5 Å for Cd and 2.1 Å for Si", "hse06_gap_eV": 1.45, "r2scan_rvv10_gap_without_spin_orbit_coupling_eV": 1.13, "spin_orbit_coupling_included": true, "bare_ionisation_energy_eV": 5.1, "bare_electron_affinity_eV": 3.65}, "film": {"formula": "MgO", "space_group": "Fm-3m", "lattice_lengths_A": [4.185, 4.185, 4.185], "face": "(100)", "cells_in_the_ending": 1, "outer_planes_before_relaxing": "MgO, MgO at 2.1 Å", "on_the_relaxed_bare_face": "each element's outermost atom lies at a depth of 0.0 Å for O and 0.0 Å for Mg", "note": "The lattice lengths are the unstrained crystal's, and the bare levels the strained film's.", "hse06_gap_eV": 6.69, "r2scan_rvv10_gap_without_spin_orbit_coupling_eV": 5.78, "spin_orbit_coupling_included": false, "bare_ionisation_energy_eV": 6.38, "bare_electron_affinity_eV": -0.31}, "fit": "8 cells of MgO(100) on 2 of CdSiAs₂(101), with [011] along [010], in 73.2 Å² and 224 atoms; the film is strained by +4.9% and −0.3% in the plane and −1.1% along its normal", "values": {"valence_offset_eV": -2.07, "conduction_offset_eV": 3.17, "work_of_separation_J_per_m2": 0.3, "shortest_distance_across_A": 2.36, "interface_dipole_eV": -0.79, "alignment": "straddling (type I), with the lower conduction edge in CdSiAs₂ and the higher valence edge in CdSiAs₂"}, "standard_errors": {}, "definitions": {"valence_offset_eV": "The film's valence edge less the substrate's.", "conduction_offset_eV": "The film's conduction edge less the substrate's.", "work_of_separation_J_per_m2": "The energy to part the interface into two relaxed slabs, with the film still strained.", "shortest_distance_across_A": "The shortest distance between an atom of the substrate and one of the film.", "interface_dipole_eV": "How far joining raises the film's levels against the substrate's, from where a common vacuum level puts them."}, "search": ["the learned potential PET-MAD, with D3's dispersion, relaxed 32 placings, and has a work of separation of 0.35 J/m² for this one", "CdSiAs₂(101) is made neutral by a partly filled outer plane, and ends, before relaxing and in 2 cells of its face, in Cd, As at 0.6 Å, Cd at 1.3 Å, As₂ at 2.2 Å", "MgO ends, before relaxing and in one cell of its face, in MgO, MgO at 2.1 Å"], "other_endings": [], "bonding": "shortest distance across 2.36 Å (O–Cd, the film's atom first); contacts within 1.17 times their covalent radii and 0.7 Å of both atoms' shortest: O–Cd 1.4 per nm² at 2.36 Å, Mg–As 1.4 per nm² at 2.75 Å", "structure": {"cell_A": [[5.9, 0.0, 0.0], [0.0, 12.41, 0.0], [0.0, 0.0, 60.48]], "symbols": "Cd As Cd As As Si Si As As Si Si As As Cd Cd As As Cd Cd As As Si Si As As Si Si As As Cd Cd As As Cd Cd As As Si Si As As Si Si As As Cd Cd As As Cd Cd As As Si Si As As Si Si As As Cd Cd As As Cd Cd As As Si Si As As Si Si As As Cd As Cd Mg O Mg O Mg O Mg O Mg O Mg O Mg O Mg O Mg O Mg O Mg O Mg O Mg O Mg O Mg O Mg O Mg O Mg O Mg O Mg O Mg O Mg O Mg O Mg O Mg O Mg O Mg O Mg O Mg O Mg O Mg O Mg O Mg O Mg O Mg O Mg O Mg O Mg O Mg O Mg O Mg O Mg O Mg O Mg O Mg O Mg O Mg O Mg O Mg O Mg O Mg O Mg O Mg O Mg O Mg O Mg O Mg O Mg O Mg O Mg O Mg O Mg O Mg O Mg O Mg O Mg O Mg O Mg O Mg O Mg O Mg O Mg O", "substrate_atoms": 80, "positions_from_the_learned_potential_A": [[2.83, 5.12, 8.16], [0.9, 6.64, 7.69], [2.5, 8.33, 8.96], [1.25, 10.63, 9.25], [4.67, 3.94, 9.41], [2.62, 12.16, 10.33], [0.03, 5.95, 9.76], [4.63, 7.86, 10.45], [1.67, 1.82, 10.17], [5.86, 9.78, 11.05], [3.01, 3.57, 11.09], [4.48, 11.65, 11.58], [1.49, 5.36, 11.55], [0.1, 1.31, 12.3], [2.93, 7.39, 12.42], [1.22, 9.31, 13.01], [4.2, 3.09, 13.06], [2.95, 11.2, 13.68], [0.0, 4.99, 13.68], [1.48, 0.8, 14.54], [4.42, 7.01, 14.54], [2.95, 2.59, 14.98], [0.0, 8.8, 14.98], [4.66, 10.7, 15.62], [1.71, 4.5, 15.62], [0.0, 0.19, 16.27], [2.95, 6.4, 16.27], [4.42, 1.98, 16.71], [1.48, 8.19, 16.71], [0.0, 4.0, 17.57], [2.95, 10.2, 17.57], [1.24, 12.1, 18.22], [4.19, 5.9, 18.22], [2.95, 1.59, 18.87], [0.0, 7.8, 18.87], [1.48, 3.61, 19.73], [4.42, 9.81, 19.73], [2.95, 5.4, 20.17], [0.0, 11.6, 20.17], [4.66, 1.09, 20.81], [1.71, 7.3, 20.81], [0.0, 3.0, 21.46], [2.95, 9.2, 21.46], [4.42, 4.79, 21.9], [1.48, 10.99, 21.9], [0.0, 6.8, 22.76], [2.95, 0.6, 22.76], [1.24, 2.5, 23.41], [4.19, 8.7, 23.41], [2.95, 4.4, 24.06], [0.0, 10.6, 24.06], [1.48, 6.41, 24.92], [4.42, 0.21, 24.92], [2.95, 8.2, 25.36], [0.0, 2.0, 25.36], [4.66, 3.9, 26.01], [1.71, 10.1, 26.01], [0.0, 5.8, 26.65], [2.95, 12.01, 26.65], [4.42, 7.59, 27.09], [1.48, 1.38, 27.09], [0.0, 9.61, 27.95], [2.95, 3.4, 27.95], [1.25, 5.32, 28.6], [4.16, 11.47, 28.62], [3.09, 7.07, 29.36], [5.85, 0.97, 29.17], [1.53, 9.13, 30.06], [4.48, 3.05, 30.02], [2.91, 11.0, 30.59], [0.05, 4.84, 30.57], [4.61, 6.56, 31.54], [1.68, 0.53, 31.1], [5.62, 8.61, 31.37], [2.95, 2.49, 31.7], [4.21, 10.13, 32.41], [1.7, 4.43, 32.25], [5.51, 12.39, 32.56], [3.82, 1.65, 33.65], [5.88, 3.16, 33.65], [1.78, 10.95, 52.77], [3.26, 9.39, 52.79], [3.26, 9.4, 50.71], [1.78, 10.95, 50.69], [4.73, 7.84, 48.64], [3.26, 9.39, 48.62], [3.26, 9.4, 46.57], [1.78, 7.84, 46.57], [1.78, 10.95, 44.5], [3.26, 9.4, 44.5], [3.26, 9.4, 42.42], [4.73, 10.95, 42.42], [1.78, 10.94, 40.35], [3.26, 9.39, 40.37], [3.26, 9.39, 38.28], [1.78, 10.93, 38.31], [1.79, 10.93, 36.23], [3.25, 9.38, 36.21], [1.78, 7.84, 52.77], [3.26, 6.29, 52.79], [3.26, 6.29, 50.71], [1.78, 7.84, 50.69], [4.73, 4.74, 48.64], [3.26, 6.29, 48.62], [3.26, 6.29, 46.57], [1.78, 4.74, 46.57], [1.78, 7.84, 44.5], [3.26, 6.29, 44.5], [3.26, 6.29, 42.42], [4.73, 7.84, 42.42], [1.78, 7.85, 40.35], [3.26, 6.29, 40.37], [3.25, 6.31, 38.29], [1.78, 7.84, 38.31], [1.78, 7.85, 36.22], [3.25, 6.31, 36.22], [1.78, 4.74, 52.77], [3.26, 3.19, 52.79], [3.26, 3.19, 50.71], [1.78, 4.74, 50.69], [4.73, 1.64, 48.64], [3.26, 3.19, 48.62], [3.26, 3.19, 46.57], [1.78, 1.64, 46.57], [1.78, 4.74, 44.5], [3.26, 3.19, 44.5], [3.26, 3.19, 42.42], [4.73, 4.74, 42.42], [1.78, 4.74, 40.35], [3.26, 3.19, 40.37], [3.25, 3.2, 38.29], [1.76, 4.75, 38.3], [1.79, 4.77, 36.2], [3.24, 3.25, 36.29], [1.78, 1.64, 52.77], [3.26, 0.09, 52.79], [3.26, 0.09, 50.71], [1.78, 1.64, 50.69], [4.73, 10.95, 48.64], [3.26, 0.09, 48.62], [3.26, 0.09, 46.57], [1.78, 10.95, 46.57], [1.78, 1.64, 44.5], [3.26, 0.09, 44.5], [3.26, 0.09, 42.42], [4.73, 1.64, 42.42], [1.78, 1.64, 40.35], [3.26, 0.09, 40.37], [3.26, 0.07, 38.3], [1.77, 1.64, 38.29], [1.85, 1.61, 36.18], [3.26, 0.03, 36.29], [4.73, 10.95, 52.77], [0.31, 9.39, 52.79], [0.31, 9.4, 50.71], [4.73, 10.95, 50.69], [1.78, 7.84, 48.64], [0.31, 9.39, 48.62], [0.31, 9.4, 46.57], [4.73, 7.84, 46.57], [4.73, 10.95, 44.5], [0.31, 9.4, 44.5], [0.31, 9.4, 42.42], [1.78, 10.95, 42.42], [4.74, 10.94, 40.35], [0.31, 9.39, 40.37], [0.3, 9.39, 38.28], [4.74, 10.94, 38.31], [4.73, 10.93, 36.2], [0.3, 9.39, 36.21], [4.73, 7.84, 52.77], [0.31, 6.29, 52.79], [0.31, 6.29, 50.71], [4.73, 7.84, 50.69], [1.78, 4.74, 48.64], [0.31, 6.29, 48.62], [0.31, 6.29, 46.57], [4.73, 4.74, 46.57], [4.73, 7.84, 44.5], [0.31, 6.29, 44.5], [0.31, 6.29, 42.42], [1.78, 7.84, 42.42], [4.73, 7.84, 40.35], [0.31, 6.3, 40.37], [0.3, 6.3, 38.28], [4.73, 7.84, 38.3], [4.72, 7.85, 36.19], [0.29, 6.3, 36.2], [4.73, 4.74, 52.77], [0.31, 3.19, 52.79], [0.31, 3.19, 50.71], [4.73, 4.74, 50.69], [1.78, 1.64, 48.64], [0.31, 3.19, 48.62], [0.31, 3.19, 46.57], [4.73, 1.64, 46.57], [4.73, 4.74, 44.5], [0.31, 3.19, 44.5], [0.31, 3.19, 42.42], [1.78, 4.74, 42.42], [4.74, 4.74, 40.35], [0.31, 3.19, 40.37], [0.31, 3.19, 38.27], [4.74, 4.75, 38.31], [4.69, 4.78, 36.25], [0.31, 3.21, 36.1], [4.73, 1.64, 52.77], [0.31, 0.09, 52.79], [0.31, 0.09, 50.71], [4.73, 1.64, 50.69], [1.78, 10.95, 48.64], [0.31, 0.09, 48.62], [0.31, 0.09, 46.57], [4.73, 10.95, 46.57], [4.73, 1.64, 44.5], [0.31, 0.09, 44.5], [0.31, 0.09, 42.42], [1.78, 1.64, 42.42], [4.74, 1.64, 40.35], [0.31, 0.09, 40.37], [0.31, 0.08, 38.27], [4.75, 1.65, 38.29], [4.72, 1.61, 36.2], [0.32, 0.08, 36.19]], "relaxed_positions_A": [[2.83, 5.12, 8.16], [0.9, 6.64, 7.69], [2.5, 8.33, 8.96], [1.25, 10.63, 9.25], [4.67, 3.94, 9.41], [2.62, 12.16, 10.33], [0.03, 5.95, 9.76], [4.63, 7.86, 10.45], [1.67, 1.82, 10.17], [5.86, 9.78, 11.05], [3.01, 3.57, 11.09], [4.48, 11.65, 11.58], [1.49, 5.36, 11.55], [0.1, 1.31, 12.3], [2.93, 7.39, 12.42], [1.22, 9.31, 13.01], [4.2, 3.09, 13.06], [2.95, 11.2, 13.68], [0.0, 4.99, 13.68], [1.48, 0.8, 14.54], [4.42, 7.01, 14.54], [2.95, 2.59, 14.98], [0.0, 8.8, 14.98], [4.66, 10.7, 15.62], [1.71, 4.5, 15.62], [0.0, 0.19, 16.27], [2.95, 6.4, 16.27], [4.42, 1.98, 16.71], [1.48, 8.19, 16.71], [0.0, 4.0, 17.57], [2.95, 10.2, 17.57], [1.24, 12.1, 18.22], [4.19, 5.9, 18.22], [2.95, 1.59, 18.87], [0.0, 7.8, 18.87], [1.48, 3.61, 19.73], [4.42, 9.81, 19.73], [2.95, 5.4, 20.17], [0.0, 11.6, 20.17], [4.66, 1.09, 20.81], [1.71, 7.3, 20.81], [0.0, 3.0, 21.46], [2.95, 9.2, 21.46], [4.42, 4.79, 21.9], [1.48, 10.99, 21.9], [0.0, 6.8, 22.76], [2.95, 0.6, 22.76], [1.24, 2.5, 23.41], [4.19, 8.7, 23.41], [2.95, 4.4, 24.06], [0.0, 10.6, 24.06], [1.48, 6.41, 24.92], [4.42, 0.21, 24.92], [2.95, 8.2, 25.36], [0.0, 2.0, 25.36], [4.66, 3.9, 26.01], [1.71, 10.1, 26.01], [0.0, 5.8, 26.65], [2.95, 12.01, 26.65], [4.42, 7.59, 27.09], [1.48, 1.38, 27.09], [0.0, 9.61, 27.95], [2.95, 3.4, 27.95], [1.24, 5.31, 28.6], [4.16, 11.47, 28.61], [3.07, 7.06, 29.34], [5.87, 0.96, 29.19], [1.55, 9.14, 30.06], [4.48, 3.02, 30.0], [2.91, 11.02, 30.56], [0.05, 4.8, 30.57], [4.61, 6.55, 31.48], [1.68, 0.52, 31.14], [5.57, 8.62, 31.26], [2.98, 2.46, 31.72], [4.2, 10.13, 32.37], [1.71, 4.4, 32.24], [5.52, 12.4, 32.63], [3.85, 1.68, 33.68], [5.93, 3.19, 33.78], [1.78, 10.97, 52.85], [3.26, 9.42, 52.87], [3.26, 9.42, 50.78], [1.78, 10.97, 50.77], [4.73, 7.87, 48.71], [3.26, 9.42, 48.7], [3.26, 9.42, 46.64], [1.78, 7.87, 46.64], [1.78, 10.97, 44.57], [3.26, 9.42, 44.57], [3.26, 9.42, 42.5], [4.73, 10.97, 42.5], [1.78, 10.97, 40.43], [3.26, 9.42, 40.43], [3.26, 9.42, 38.35], [1.78, 10.96, 38.37], [1.79, 10.95, 36.3], [3.26, 9.41, 36.27], [1.78, 7.87, 52.85], [3.26, 6.32, 52.87], [3.26, 6.32, 50.78], [1.78, 7.87, 50.77], [4.73, 4.76, 48.71], [3.26, 6.31, 48.7], [3.26, 6.32, 46.64], [1.78, 4.76, 46.64], [1.78, 7.87, 44.57], [3.26, 6.32, 44.57], [3.26, 6.32, 42.5], [4.73, 7.87, 42.5], [1.78, 7.87, 40.43], [3.26, 6.31, 40.43], [3.25, 6.33, 38.36], [1.78, 7.87, 38.36], [1.78, 7.88, 36.28], [3.25, 6.34, 36.27], [1.78, 4.76, 52.85], [3.26, 3.21, 52.87], [3.26, 3.21, 50.78], [1.78, 4.76, 50.77], [4.73, 1.66, 48.71], [3.26, 3.21, 48.7], [3.26, 3.21, 46.64], [1.78, 1.66, 46.64], [1.78, 4.76, 44.57], [3.26, 3.21, 44.57], [3.26, 3.21, 42.5], [4.73, 4.76, 42.5], [1.78, 4.77, 40.43], [3.26, 3.21, 40.42], [3.26, 3.22, 38.36], [1.77, 4.77, 38.35], [1.81, 4.81, 36.29], [3.25, 3.26, 36.34], [1.78, 1.66, 52.85], [3.26, 0.11, 52.87], [3.26, 0.11, 50.78], [1.78, 1.66, 50.77], [4.73, 10.97, 48.71], [3.26, 0.11, 48.7], [3.26, 0.11, 46.64], [1.78, 10.97, 46.64], [1.78, 1.66, 44.57], [3.26, 0.11, 44.57], [3.26, 0.11, 42.5], [4.73, 1.66, 42.5], [1.78, 1.66, 40.42], [3.26, 0.11, 40.42], [3.26, 0.09, 38.37], [1.77, 1.67, 38.34], [1.85, 1.62, 36.27], [3.26, 0.06, 36.34], [4.73, 10.97, 52.85], [0.31, 9.42, 52.87], [0.31, 9.42, 50.78], [4.73, 10.97, 50.77], [1.78, 7.87, 48.71], [0.31, 9.42, 48.7], [0.31, 9.42, 46.64], [4.73, 7.87, 46.64], [4.73, 10.97, 44.57], [0.31, 9.42, 44.57], [0.31, 9.42, 42.5], [1.78, 10.97, 42.5], [4.74, 10.97, 40.43], [0.31, 9.42, 40.43], [0.31, 9.42, 38.35], [4.74, 10.96, 38.36], [4.73, 10.95, 36.29], [0.31, 9.42, 36.25], [4.73, 7.87, 52.85], [0.31, 6.32, 52.87], [0.31, 6.32, 50.78], [4.73, 7.87, 50.77], [1.78, 4.76, 48.71], [0.31, 6.31, 48.7], [0.31, 6.32, 46.64], [4.73, 4.76, 46.64], [4.73, 7.87, 44.57], [0.31, 6.32, 44.57], [0.31, 6.32, 42.5], [1.78, 7.87, 42.5], [4.73, 7.87, 40.43], [0.31, 6.32, 40.43], [0.31, 6.33, 38.35], [4.73, 7.87, 38.36], [4.73, 7.88, 36.28], [0.3, 6.32, 36.26], [4.73, 4.76, 52.85], [0.31, 3.21, 52.87], [0.31, 3.21, 50.78], [4.73, 4.76, 50.77], [1.78, 1.66, 48.71], [0.31, 3.21, 48.7], [0.31, 3.21, 46.64], [4.73, 1.66, 46.64], [4.73, 4.76, 44.57], [0.31, 3.21, 44.57], [0.31, 3.21, 42.5], [1.78, 4.76, 42.5], [4.74, 4.77, 40.43], [0.31, 3.21, 40.43], [0.31, 3.22, 38.35], [4.75, 4.77, 38.36], [4.69, 4.82, 36.32], [0.32, 3.23, 36.12], [4.73, 1.66, 52.85], [0.31, 0.11, 52.87], [0.31, 0.11, 50.78], [4.73, 1.66, 50.77], [1.78, 10.97, 48.71], [0.31, 0.11, 48.7], [0.31, 0.11, 46.64], [4.73, 10.97, 46.64], [4.73, 1.66, 44.57], [0.31, 0.11, 44.57], [0.31, 0.11, 42.5], [1.78, 1.66, 42.5], [4.74, 1.66, 40.42], [0.31, 0.11, 40.43], [0.32, 0.11, 38.34], [4.75, 1.67, 38.35], [4.71, 1.62, 36.3], [0.32, 0.11, 36.23]], "largest_force_eV_per_A": 0.018}, "notes_on_the_results": {"warnings": ["CdSiAs₂'s bare levels, and so the dipole, are those of its partly filled plane, and may be far from a real surface's. So may the line-up, where the crystals hardly bond."]}, "run_times": ["structure search with the learned potential PET-MAD and D3 (224 atoms): 293 s on 16 vCPUs (AMD EPYC).", "r²SCAN+rVV10 potentials and edges of a bulk crystal in our DFT code, 2 runs (2 to 8 atoms): 6 to 9 s each on 16 vCPUs (Intel Xeon).", "HSE06 band edges of a bulk crystal in our DFT code, 2 runs (2 to 8 atoms): 4 to 12 s each on 16 vCPUs (AMD EPYC).", "r²SCAN+rVV10 relaxation of a slab in our DFT code, 3 runs (80 to 224 atoms): 159 to 3,959 s each on 16 vCPUs (Intel Xeon).", "r²SCAN+rVV10 single point of a slab in our DFT code, 3 runs (80 to 224 atoms): 88 to 372 s each on 16 vCPUs (AMD EPYC, Intel Xeon)."]}